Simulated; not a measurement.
{"formula": "PdPTe", "space_group": "Pbcn", "property": "orbital make-up of the electronic states", "method": {"name": "r²SCAN+rVV10, with Löwdin's projections of the states", "program": "our DFT code", "known_error": "In our tests on 61 crystals, our DFT code and VASP agreed within 0.05 eV on a centre and 1 point on a share nine times in ten, but another choice of orbitals often changes a share by 10 to 60% of itself, and typically moves a centre by 0.1 eV, or by 0.3 for an early metal's d and 0.7 for a metal's p."}, "notes": ["Our DFT code projects the states on free atoms' orbitals, made orthogonal by Löwdin's method, and our own script averages over energy, so counts and shares are approximate.", "A shell's centre is the mean energy of the middle 80% of its filled states, over all its element's atoms, and its marks are the means around their 10% and 90% points. Its count includes its share of the bonds, so a formally empty shell has one too.", "Energies are from the valence-band top, and states are counted down to −12 eV, or −17 for P 3p, Te 5s and Te 5p. A shell may have gaps between its marks, so its centre is a mean and needn't be a level. Weight in a distant band can pull a mark far out, and the centre too.", "The shares of the highest filled and the lowest empty state are means over any states that are degenerate with them. Those within 0.3 eV can differ, since a flatter band nearby can outweigh that state.", "The rest of the states lies in shells that aren't named, such as most elements' outer s, or in no orbital, as between the atoms. Most metals' empty p shells aren't projected on, so their neighbours' counts and shares take in part of that weight.", "These states are calculated without spin–orbit coupling, which would split Te 5p.", "The remaining notes are on the crystal's structure and ground state.", "Without spin–orbit coupling, a narrow gap in r²SCAN+rVV10 of a compound of Sb, Te, Hg or Tl can be too wide as well as too narrow."], "caution": "The crystal's structure or ground state is in some doubt; see the notes after the results.", "values": {"filled_shells": {"Pd 4d": {"electrons_per_atom": 9.2, "centre_eV": -3.07, "lower_mark_eV": -5.3, "upper_mark_eV": -1.5}, "P 3p": {"electrons_per_atom": 3.4, "centre_eV": -4.16, "lower_mark_eV": -8.6, "upper_mark_eV": -1.1}, "Te 5s": {"electrons_per_atom": 1.8, "centre_eV": -11.31, "lower_mark_eV": -13.2, "upper_mark_eV": -6.0}, "Te 5p": {"electrons_per_atom": 4.1, "centre_eV": -3.02, "lower_mark_eV": -6.3, "upper_mark_eV": -0.7}}, "shares_within_0.3_eV_of_the_valence_band_top_percent": {"Pd 4d": 38, "Te 5p": 36, "P 3p": 18, "Te 5s": 1, "the rest": 7}, "shares_within_0.3_eV_of_the_conduction_band_bottom_percent": {"Te 5p": 39, "Pd 4d": 34, "P 3p": 7, "Te 5s": 1, "the rest": 20}, "shares_of_the_highest_filled_state_percent": {"Te 5p": 36, "Pd 4d": 34, "P 3p": 21, "Te 5s": 1, "the rest": 9}, "shares_of_the_lowest_empty_state_percent": {"Te 5p": 40, "Pd 4d": 38, "P 3p": 2, "Te 5s": 2, "the rest": 19}}, "structure": {"cell": {"a": 14.175, "b": 6.101, "c": 6.16}, "sites": [["Pd", "8d", 0.1042, 0.2317, 0.1441], ["P", "8d", 0.0753, 0.1144, 0.7884], ["Te", "8d", 0.1563, 0.3698, 0.5266]], "relaxed_in": "r²SCAN+rVV10", "starting_structure": "a guess, made by putting other elements into another crystal's structure, and relaxing or resizing it with learned potentials"}, "ground_state": {"method": "r²SCAN+rVV10", "program": "our DFT code", "energy_above_hull_meV_per_atom": 87, "magnetic_order": "none"}, "notes_on_the_results": {"notes": ["The remaining notes are on the crystal's structure and ground state.", "Learned potentials relaxed some other structures of this formula and put them higher, and DFT didn't calculate them, so one may still be lower."]}, "run_times": {"this_property": ["Our DFT code, r²SCAN+rVV10 single point with density of states (24 atoms, 75 k-points, 324-point k-mesh for the density of states): 95 s on 16 vCPUs (Intel Xeon)."]}}